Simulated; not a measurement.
{"subject": "Diffusion of F as an interstitial along the coincidence interface of C54 TiSi2(001) with Si-terminated 3C-SiC(111)", "series": ["Interstitials diffusing along the coincidence interface of C54 TiSi2(001) with Si-terminated 3C-SiC(111), in which the moving element changes", "Diffusion of F as an interstitial along interfaces of TiSi2 (C54), in which the liner or cap changes"], "method": "Plane-wave PAW r²SCAN, at a cutoff of 570 eV, with no spin–orbit coupling, zero-point energy, tunnelling or entropy. The periodic cell has 119 sites and one defect, 8.2 Å from its images. Its size is fixed, as are the atoms at its second interface, 14.9 Å away through the TiSi2 and 10.3 Å on the other side. The perfect crystal's cell has 96 sites, and meshes that are about as dense. A learned potential proposed the defect's forms and the hops between them, some of several atoms at once, from 4.5 Å into the TiSi2, where heights are negative, to 1.0 Å beyond the interface. The guest wasn't tried on the sites of the SiC or inside that, where it may lie lower. An optimiser of ours then relaxed on r²SCAN's forces the forms that might be lowest, and the forms and saddles of the lowest routes, aiming at 0.03 eV/Å, on 6 k-points and with a Gaussian smearing of 0.25 eV. Those runs had no spin. Hops in which atoms pass from site to site in a ring round the cell, or that take an antisite about half its width from the rest of the defect, were left out. Each relaxed hop was traced from end to end, in steps that move no atom by more than about 1 Å, so a short one may have no points but its ends and its top. No frequencies were calculated. Each energy is a single point on 39 k-points, with a search for lower electronic states, extrapolated from a smearing of 0.15 eV. There the program solves a few k-points and interpolates to the rest, and the search's trials take a coarser mesh. The other methods are such single points on r²SCAN's deciding structures, on 39 k-points, scaled to their own volume of TiSi2: PBEsol (510 eV, lengths × 0.996) and RPBE (510 eV, lengths × 1.0114). Lengths, charges and moments are r²SCAN's. A route is a chain of hops that carries F on without end, at least partly along the named direction, and its migration barrier is its highest point over that defect's lowest form. Each migration barrier counts from the lowest state in its own cell, so where the interface binds the mover it can have a higher one than the crystal and still carry more.", "known_errors": "In random cases without a gap, a second search, twice as hard and on another potential, changed the easiest direction's value by 0.03 eV on average (2% of the mean value), and by over 0.1 eV in 4 of 32, and the other direction's by 0.02 eV on average (1% of the mean value), and by over 0.1 eV in 3 of 32. In tests, mostly of metals' grain boundaries, a new search in a cell of about twice the area changed the easiest direction's value by 0.15 eV on average (8% of the mean value), and by over 0.1 eV in 7 of 12, and the other direction's by 0.13 eV on average (6% of the mean value), and by over 0.1 eV in 3 of 11. One ordered boundary or interface at 0 K isn't a real one, which is more disordered and has many routes.", "lab_check": "This sort missed its lab check, of activation energies along wires' interfaces. Differences between liners or caps were off by 0.39 eV, or 128% of their measured size. Real liners and caps are often amorphous, and ours are crystals.", "clean_interface": {"method": "r²SCAN", "surface_cells_of_wire_and_partner": [3, 7], "angle_between_their_shortest_lattice_vectors_deg": 10.7, "wire_strain_percent": 0, "partner_principal_strains_percent": [1.6, 1.0], "wire_thickness_A": 14.9, "partner_thickness_A": 10.3, "wire_atoms_in_a_full_layer": 9, "wire_atoms_added_at_the_interface": 0, "wires_outer_layers": [{"atoms": 9, "spacing_from_the_partners_first_layer_A": 2.26}], "pairs_across_the_interface": {"Si-C": {"shortest_A": 3.11}, "Si-Si": {"shortest_A": 2.36, "within_2.66_A": {"pairs_per_nm2": 10.2, "mean_A": 2.51}}, "Ti-C": {"shortest_A": 2.49, "within_2.83_A": {"pairs_per_nm2": 3.4, "mean_A": 2.57}}, "Ti-Si": {"shortest_A": 2.61, "within_3.25_A": {"pairs_per_nm2": 15.3, "mean_A": 2.81}}}, "work_of_separation_J_m2": 2.83, "parted_face": "The faces keep the interface's own arrangement or number of atoms, so they aren't both perfect.", "work_of_adhesion_against_a_perfect_face_J_m2": 2.8, "work_of_parting_one_layer_within_the_wire_J_m2": 2.85, "found_by": "learned potentials' searches over translations and the number of the wire's formula units, with the lowest forms relaxed in r²SCAN. The orientation and termination were chosen, and the interface was kept sharp.", "antisites": "The clean interface already has Ti on a site of the crystal's Si (0.8 Å from the plane) and Si on a site of the crystal's Ti (1.4 Å from the plane). Sites here are named by their atoms in the clean cell. So a guest or vacancy in such an atom's place is really on the other sublattice, and its binding includes that antisite's removal, while the other element in its place restores the crystal's order."}, "in_the_perfect_crystal": [{"defect": "F as an interstitial", "searched": {"PET-MAD": {"starts": 33, "forms": 4, "paths": 138}, "r²SCAN": {"forms": 4, "paths": 5, "further_tops_looked_at": 2}}, "forms": [{"form": "A", "F": {"neighbours_A": {"Si": [1.73], "Ti": [1.97, 2.13]}, "next_atom_beyond_those_A": 2.63, "Voronoi_volume_A3": 11.0, "Bader_charge_e": -0.95}, "atoms_between_sites": ["F", "Si"], "host_atoms_well_off_their_sites": 1, "over_the_lowest_form_eV": {"r²SCAN": 0.0}}, {"form": "B", "F": {"neighbours_A": {"Si": [1.77, 2.11], "Ti": [2.27, 2.31]}, "next_atom_beyond_those_A": 2.72, "Voronoi_volume_A3": 11.3, "Bader_charge_e": -0.99}, "atoms_between_sites": ["F", "Si"], "host_atoms_well_off_their_sites": 1, "over_the_lowest_form_eV": {"r²SCAN": 0.03}}, {"form": "C", "F": {"neighbours_A": {"Si": [1.73], "Ti": [1.98, 2.05]}, "next_atom_beyond_those_A": 2.48, "Voronoi_volume_A3": 10.6, "Bader_charge_e": -0.96}, "over_the_lowest_form_eV": {"r²SCAN": 0.15}}], "main_hops": [{"hop": 1, "between_forms": ["B", "A"], "atoms_that_move_A": [["F", 1.55]], "F_at_the_top": {"neighbours_A": {"Si": [1.72], "Ti": [2.0]}, "next_atom_beyond_those_A": 2.35, "Voronoi_volume_A3": 11.7, "Bader_charge_e": -0.96}, "top_over_its_two_ends_eV": {"r²SCAN": [0.2, 0.23]}, "top_over_the_lowest_form_eV": {"r²SCAN": 0.23}}, {"hop": 2, "between_forms": ["C", "C"], "atoms_that_move_A": [["F", 0.88]], "F_at_the_top": {"neighbours_A": {"Si": [1.73], "Ti": [1.95]}, "next_atom_beyond_those_A": 2.38, "Voronoi_volume_A3": 10.6, "Bader_charge_e": -0.95}, "top_over_its_two_ends_eV": {"r²SCAN": [0.08, 0.08]}, "top_over_the_lowest_form_eV": {"r²SCAN": 0.23}}, {"hop": 3, "between_forms": ["A", "C"], "atoms_that_move_A": [["F", 1.51]], "F_at_the_top": {"neighbours_A": {"Ti": [1.95, 2.05], "Si": [2.04, 2.13]}, "next_atom_beyond_those_A": 2.66, "Voronoi_volume_A3": 11.2, "Bader_charge_e": -0.91}, "top_over_its_two_ends_eV": {"r²SCAN": [0.35, 0.19]}, "top_over_the_lowest_form_eV": {"r²SCAN": 0.35}}], "lowest_route_in_any_direction": {"hops_in_a_repeat": 10, "repeat_A": 8.34, "highest_hop": 3, "migration_barrier_eV": {"r²SCAN": 0.35, "PBEsol": 0.29, "RPBE": 0.27}}}], "at_the_interface": [{"defect": "F as an interstitial", "searched": {"PET-MAD": {"starts": 224, "forms": 74, "paths": 397}, "r²SCAN": {"forms": 13, "paths": 10, "further_tops_looked_at": 21}}, "forms": [{"form": "A", "F": {"height_A": -0.2, "neighbours_A": {"Si": [1.64]}, "next_atom_beyond_those_A": 2.12, "Voronoi_volume_A3": 13.6, "Bader_charge_e": -0.94}, "atoms_between_sites": ["F", "Si"], "host_atoms_well_off_their_sites": 1, "over_the_lowest_form_eV": {"r²SCAN": 0.0}}, {"form": "B", "F": {"height_A": -0.18, "neighbours_A": {"Si": [1.63]}, "next_atom_beyond_those_A": 2.2, "Voronoi_volume_A3": 13.8, "Bader_charge_e": -0.96}, "atoms_between_sites": ["F", "Si"], "host_atoms_well_off_their_sites": 1, "over_the_lowest_form_eV": {"r²SCAN": 0.09}}, {"form": "C", "F": {"height_A": -0.67, "neighbours_A": {"Si": [1.7]}, "next_atom_beyond_those_A": 2.38, "Voronoi_volume_A3": 12.6, "Bader_charge_e": -0.96}, "over_the_lowest_form_eV": {"r²SCAN": 0.59}}, {"form": "D", "F": {"height_A": -0.44, "neighbours_A": {"Si": [1.75, 2.19], "Ti": [2.09]}, "next_atom_beyond_those_A": 2.6, "Voronoi_volume_A3": 11.2, "Bader_charge_e": -0.96}, "over_the_lowest_form_eV": {"r²SCAN": 0.73}}, {"form": "E", "F": {"height_A": -0.07, "neighbours_A": {"Si": [1.65, 1.95]}, "next_atom_beyond_those_A": 2.23, "Voronoi_volume_A3": 12.3, "Bader_charge_e": -0.98}, "over_the_lowest_form_eV": {"r²SCAN": 0.74}}, {"form": "F", "F": {"height_A": 0.29, "neighbours_A": {"Ti": [1.88], "Si": [1.88, 2.05, 2.15], "C": [2.37, 2.41, 2.42]}, "next_atom_beyond_those_A": 2.82, "Voronoi_volume_A3": 10.0, "Bader_charge_e": -0.93}, "over_the_lowest_form_eV": {"r²SCAN": 1.15}}], "main_hops": [{"hop": 1, "between_forms": ["A", "D"], "atoms_that_move_A": [["F", 1.9], ["Si", 1.44]], "F_at_the_top": {"height_A": -0.31, "neighbours_A": {"Si": [1.7]}, "next_atom_beyond_those_A": 2.22, "Voronoi_volume_A3": 11.7, "Bader_charge_e": -0.98}, "top_over_its_two_ends_eV": {"r²SCAN": [1.25, 0.53]}, "top_over_the_lowest_form_eV": {"r²SCAN": 1.25}}, {"hop": 2, "between_forms": ["A", "F"], "atoms_that_move_A": [["F", 1.79], ["Si", 1.26]], "F_at_the_top": {"height_A": 0.19, "neighbours_A": {"Si": [1.71], "Ti": [1.88]}, "next_atom_beyond_those_A": 2.26, "Voronoi_volume_A3": 10.5, "Bader_charge_e": -0.94}, "top_over_its_two_ends_eV": {"r²SCAN": [1.48, 0.34]}, "top_over_the_lowest_form_eV": {"r²SCAN": 1.48}}, {"hop": 3, "between_forms": ["C", "E"], "atoms_that_move_A": [["F", 1.91]], "F_at_the_top": {"height_A": -0.16, "neighbours_A": {"Si": [1.88, 1.88]}, "next_atom_beyond_those_A": 2.37, "Voronoi_volume_A3": 11.8, "Bader_charge_e": -1.01}, "top_over_its_two_ends_eV": {"r²SCAN": [0.9, 0.76]}, "top_over_the_lowest_form_eV": {"r²SCAN": 1.5}}, {"hop": 4, "between_forms": ["F", "E"], "atoms_that_move_A": [["F", 1.88]], "F_at_the_top": {"height_A": 0.13, "neighbours_A": {"Si": [1.71], "Ti": [1.88]}, "next_atom_beyond_those_A": 2.36, "Voronoi_volume_A3": 10.5, "Bader_charge_e": -0.94}, "top_over_its_two_ends_eV": {"r²SCAN": [0.51, 0.92]}, "top_over_the_lowest_form_eV": {"r²SCAN": 1.66}}], "lowest_route_along_[110]": {"hops_in_a_repeat": 5, "repeat_A": {"[110]": 7.16, "the normal to [110]": 4.13}, "highest_hop": 4, "migration_barrier_eV": {"r²SCAN": 1.66, "PBEsol": 1.24, "RPBE": 1.48}}, "lowest_route_along_the_normal_to_[110]": {"hops_in_a_repeat": 5, "repeat_A": {"[110]": 7.16, "the normal to [110]": 4.13}, "highest_hop": 4, "migration_barrier_eV": {"r²SCAN": 1.66, "PBEsol": 1.24, "RPBE": 1.48}}}], "result": {"in the perfect crystal": {"migration_barrier_eV": {"r²SCAN": 0.35, "PBEsol": 0.29, "RPBE": 0.27}}, "along [110]": {"migration_barrier_eV": {"r²SCAN": 1.66, "PBEsol": 1.24, "RPBE": 1.48}}, "along the normal to [110]": {"migration_barrier_eV": {"r²SCAN": 1.66, "PBEsol": 1.24, "RPBE": 1.48}}, "segregation_energy_eV_negative_if_bound": {"r²SCAN": -2.2, "PBEsol": -1.82, "RPBE": -2.09}, "easiest_top_over_the_lowest_state_in_the_perfect_crystal_eV": {"r²SCAN": -0.54, "PBEsol": -0.58, "RPBE": -0.6}, "easiest_direction_less_the_perfect_crystal_eV": {"r²SCAN": 1.31, "PBEsol": 0.95, "RPBE": 1.22}, "agreement": "The methods agree on the sign. In r²SCAN, PBEsol and RPBE the migration barrier is higher along the interface. They span 0.36 eV, or 27% of the largest.", "with_the_segregation_energy_counted": {"about": "That difference plus the segregation energy is the change in the activation energy of the flux that this defect carries, while it's dilute and in equilibrium with the perfect crystal. A strongly bound one soon fills its sites, and then gains less. Another defect may carry more.", "easiest_direction_less_the_perfect_crystal_eV": {"r²SCAN": -0.88, "PBEsol": -0.87, "RPBE": -0.87}, "agreement": "The methods agree on the sign. In r²SCAN, PBEsol and RPBE that flux has a lower activation energy along the interface. They span 0.01 eV, or 1% of the largest."}, "log10_rates": {"about": "The common logarithm of (kT/h) exp(−E/kT), per second, with that migration barrier as E. The prefactor is assumed, and entropies and correlation are left out, so it may be off by a few powers of ten. It's for a defect that is already there.", "at_100_C": {"easiest direction": {"r²SCAN": -9.5, "PBEsol": -3.9, "RPBE": -7.1, "spread": 5.6}, "perfect crystal": {"r²SCAN": 8.2, "PBEsol": 9.0, "RPBE": 9.2, "spread": 1.0}}, "at_400_C": {"easiest direction": {"r²SCAN": 0.7, "PBEsol": 3.9, "RPBE": 2.1, "spread": 3.2}, "perfect crystal": {"r²SCAN": 10.5, "PBEsol": 11.0, "RPBE": 11.1, "spread": 0.6}}}}, "structures": {"of": "F as an interstitial, at the interface, relaxed in r²SCAN", "cell_A": [[7.1153, 4.1324, 0.0], [-7.1577, 4.1324, 0.0], [-0.29, -1.2874, 25.1803]], "interface_at_z_A": 12.59, "symbols": "Ti Si Si Ti Si Si Ti Si Si Si Si Si Si Si Si Si C C C C C C C Ti Si Si Ti Si Si Ti Si Si Ti Si Si Ti Si Si Ti Si Si Ti Si Si Ti Si Si Ti Si Si Ti Si Si Ti Si Si Ti Si Si Ti Si Si Ti Si Si Ti Si Si Si Si Ti Si Ti Si Si Si Si Si Si Si Si C C C C C C C Si Si Si Si Si Si Si C C C C C C C Si Si Si Si Si Si Si C C C C C C C Si Si Ti F", "lowest_form_A": [[0.91, 5.34, 23.76], [0.93, 2.02, 23.76], [2.78, 3.62, 23.83], [-1.34, 1.06, 23.67], [5.71, 2.69, 23.83], [1.05, -0.41, 23.82], [3.35, 1.14, 23.97], [-3.17, 2.8, 23.84], [-1.38, 4.42, 23.72], [-0.02, -0.04, 21.26], [-4.13, 3.52, 21.3], [2.01, 2.32, 21.26], [-1.06, 2.91, 21.24], [-2.12, 5.86, 21.26], [4.02, 4.67, 21.3], [0.96, 5.28, 21.22], [0.28, 1.77, 21.86], [3.36, 1.15, 21.79], [2.33, 4.12, 21.94], [-0.73, 4.65, 21.86], [5.43, 3.49, 21.93], [-2.76, 2.28, 21.94], [-5.85, 2.92, 21.94], [0.05, 4.49, 0.6], [2.38, 3.07, 0.87], [2.47, 5.96, 0.74], [4.73, 4.51, 0.71], [-0.0, 7.23, 0.77], [0.1, 1.75, 0.75], [-4.62, 4.47, 0.72], [-2.33, 3.0, 0.72], [-2.28, 5.92, 0.87], [2.39, 4.53, 2.88], [2.44, 1.72, 2.88], [4.77, 3.14, 2.88], [0.06, 0.36, 2.87], [0.06, 5.87, 2.83], [-4.77, 3.11, 2.88], [-2.35, 4.46, 2.86], [-2.29, 1.74, 2.87], [-0.01, 3.11, 2.81], [1.21, 2.44, 4.96], [-3.58, 5.17, 4.99], [3.6, 3.82, 4.98], [-1.17, 6.55, 4.97], [1.17, 5.19, 5.01], [-5.89, 3.81, 5.0], [-3.53, 2.45, 4.98], [-1.17, 1.03, 4.95], [-1.11, 3.86, 4.95], [3.61, 2.43, 7.11], [-3.54, 3.84, 7.15], [-1.24, 5.16, 7.12], [1.14, 6.57, 7.18], [1.16, 3.82, 7.09], [3.51, 5.2, 7.06], [-1.2, 2.45, 7.0], [5.99, 3.83, 7.04], [1.23, 1.03, 7.08], [-4.76, 4.51, 9.36], [-2.32, 3.03, 9.2], [-2.33, 5.94, 9.3], [0.02, 4.45, 9.28], [2.4, 3.2, 9.13], [2.46, 5.92, 9.26], [4.69, 4.45, 9.11], [-0.17, 7.37, 9.34], [-0.13, 1.58, 8.98], [-4.4, 2.99, 11.51], [-2.52, 1.54, 11.22], [2.39, 4.42, 11.46], [3.21, 2.01, 11.42], [5.39, 3.27, 11.72], [0.2, 5.74, 11.5], [-4.09, 3.48, 13.79], [-1.0, 2.91, 14.02], [-2.07, 5.76, 13.75], [2.09, 2.28, 13.71], [0.96, 5.29, 13.78], [0.09, -0.05, 13.76], [4.09, 4.71, 13.66], [-3.77, 5.24, 14.44], [-0.69, 4.67, 14.49], [5.45, 3.47, 14.26], [2.37, 4.09, 14.3], [-5.78, 2.89, 14.45], [0.37, 1.72, 14.38], [-2.7, 2.31, 14.41], [-2.74, 2.3, 16.3], [0.35, 1.71, 16.29], [-0.71, 4.69, 16.34], [-3.77, 5.26, 16.3], [2.36, 4.08, 16.23], [-5.8, 2.9, 16.3], [5.42, 3.49, 16.21], [-2.42, 4.08, 16.91], [0.66, 3.49, 16.88], [-0.39, 6.46, 16.9], [3.72, 2.91, 16.85], [-4.43, 1.7, 16.89], [1.7, 0.54, 16.91], [-1.37, 1.12, 16.86], [-1.38, 1.12, 18.76], [1.69, 0.55, 18.79], [0.65, 3.49, 18.76], [-2.43, 4.08, 18.79], [3.71, 2.91, 18.76], [-4.43, 1.71, 18.77], [-0.4, 6.46, 18.77], [-1.07, 2.9, 19.36], [2.0, 2.33, 19.37], [0.97, 5.27, 19.37], [-2.08, 5.87, 19.37], [4.04, 4.67, 19.4], [-4.12, 3.47, 19.4], [-0.02, -0.04, 19.38], [0.92, 2.41, 10.84], [0.68, 0.06, 11.44], [-2.22, 4.42, 11.28], [-0.93, 3.16, 12.4]], "top_of_the_easiest_route_A": [[0.91, 5.34, 23.76], [0.93, 2.02, 23.76], [2.78, 3.62, 23.83], [-1.34, 1.06, 23.67], [5.71, 2.69, 23.83], [1.05, -0.41, 23.82], [3.35, 1.14, 23.97], [-3.17, 2.8, 23.84], [-1.38, 4.42, 23.72], [-0.02, -0.04, 21.26], [-4.13, 3.52, 21.3], [2.01, 2.32, 21.26], [-1.06, 2.91, 21.24], [-2.12, 5.86, 21.26], [4.02, 4.67, 21.3], [0.96, 5.28, 21.22], [0.28, 1.77, 21.86], [3.36, 1.15, 21.79], [2.33, 4.12, 21.94], [-0.73, 4.65, 21.86], [5.43, 3.49, 21.93], [-2.76, 2.28, 21.94], [-5.85, 2.92, 21.94], [0.05, 4.49, 0.6], [2.38, 3.07, 0.87], [2.46, 5.96, 0.74], [4.73, 4.51, 0.71], [-0.0, 7.23, 0.78], [0.11, 1.75, 0.76], [-4.62, 4.47, 0.72], [-2.33, 3.0, 0.72], [-2.28, 5.92, 0.87], [2.39, 4.53, 2.88], [2.43, 1.72, 2.89], [4.77, 3.14, 2.88], [0.05, 0.36, 2.88], [0.06, 5.87, 2.84], [-4.78, 3.11, 2.88], [-2.35, 4.46, 2.87], [-2.28, 1.74, 2.88], [-0.01, 3.11, 2.82], [1.21, 2.44, 4.98], [-3.57, 5.18, 5.0], [3.6, 3.82, 4.98], [-1.18, 6.55, 4.97], [1.16, 5.18, 5.01], [-5.89, 3.81, 5.01], [-3.53, 2.45, 4.98], [-1.18, 1.03, 4.97], [-1.12, 3.84, 4.98], [3.57, 2.46, 7.11], [-3.56, 3.84, 7.12], [-1.26, 5.16, 7.11], [1.12, 6.57, 7.19], [1.19, 3.82, 7.11], [3.53, 5.18, 7.05], [-1.18, 2.43, 7.06], [5.99, 3.83, 7.06], [1.18, 1.01, 7.1], [-4.75, 4.5, 9.34], [-2.44, 3.0, 9.15], [-2.35, 6.0, 9.22], [-0.04, 4.42, 9.27], [2.27, 3.08, 9.29], [2.41, 5.79, 9.21], [4.72, 4.48, 9.13], [-0.14, 7.36, 9.4], [0.06, 1.73, 9.14], [-4.66, 2.84, 11.27], [-2.48, 1.59, 11.25], [2.36, 4.44, 11.53], [2.99, 2.03, 11.35], [5.39, 3.25, 11.69], [0.15, 5.7, 11.52], [-4.08, 3.47, 13.96], [-0.96, 2.89, 13.76], [-2.08, 5.82, 13.77], [2.07, 2.27, 13.69], [0.94, 5.28, 13.78], [0.08, -0.05, 13.71], [4.1, 4.71, 13.7], [-3.78, 5.28, 14.49], [-0.72, 4.66, 14.43], [5.46, 3.49, 14.28], [2.37, 4.09, 14.27], [-5.8, 2.89, 14.43], [0.37, 1.71, 14.37], [-2.69, 2.28, 14.44], [-2.71, 2.29, 16.3], [0.35, 1.71, 16.26], [-0.72, 4.66, 16.29], [-3.77, 5.28, 16.32], [2.36, 4.09, 16.22], [-5.8, 2.9, 16.31], [5.43, 3.49, 16.22], [-2.41, 4.08, 16.91], [0.66, 3.49, 16.86], [-0.39, 6.45, 16.88], [3.73, 2.93, 16.87], [-4.43, 1.71, 16.88], [1.69, 0.54, 16.92], [-1.35, 1.11, 16.88], [-1.38, 1.12, 18.77], [1.68, 0.55, 18.79], [0.65, 3.49, 18.75], [-2.42, 4.08, 18.78], [3.71, 2.92, 18.76], [-4.43, 1.72, 18.77], [-0.4, 6.46, 18.76], [-1.06, 2.9, 19.36], [2.0, 2.34, 19.37], [0.97, 5.27, 19.36], [-2.08, 5.87, 19.37], [4.04, 4.67, 19.4], [-4.12, 3.47, 19.4], [-0.02, -0.04, 19.38], [-0.02, 3.01, 11.44], [0.67, 0.52, 11.34], [-2.2, 4.49, 11.12], [-3.0, 3.92, 12.72]]}, "notes_on_the_results": {"doubts": ["For F as an interstitial, at the interface: its lowest form also has Si of the clean cell over 0.7 Å from any site, as when the guest pushes an atom aside or takes its place, or the other material flexes.", "For F as an interstitial, in the perfect crystal: its lowest form also has Si of the clean cell over 0.7 Å from any site, as when the guest pushes an atom aside or takes its place."]}, "run_times": ["search for forms and paths on the learned potential PET-MAD (120 atoms): 2,735 s on 16 vCPUs (Intel Xeon).", "r²SCAN relaxations of forms, paths and saddles in the DFT code, 10 runs (120 atoms): 18 to 170 s each on one H100.", "force constants on the learned potential PET-MAD, from which DFT's optimiser starts, 6 runs (120 atoms): 42 to 212 s each on 8 vCPUs (AMD EPYC, Intel Xeon).", "search for forms and paths on the learned potential PET-MAD, 15 runs (97 to 120 atoms): 3 to 1,504 s each on 8 vCPUs (AMD EPYC, Intel Xeon).", "r²SCAN single point, with a search for lower electronic states, in the DFT code, 18 runs (96 to 120 atoms): 511 to 1,112 s each on 8 vCPUs (AMD EPYC 9755, Intel Xeon).", "PBEsol stresses of the perfect crystal, for its lattice, in the DFT code (6 atoms): 76 s on 16 vCPUs (AMD EPYC).", "PBEsol single point, with a search for lower electronic states, in the DFT code, 7 runs (96 to 120 atoms): 291 to 385 s each on 8 vCPUs (AMD EPYC, AMD EPYC 9755, Intel Xeon).", "RPBE stresses of the perfect crystal, for its lattice, in the DFT code (6 atoms): 59 s on 16 vCPUs (AMD EPYC).", "RPBE single point, with a search for lower electronic states, in the DFT code, 7 runs (96 to 120 atoms): 208 to 410 s each on 8 vCPUs (AMD EPYC, AMD EPYC 9755, Intel Xeon).", "r²SCAN relaxations of forms, paths and saddles in the DFT code, 10 runs (97 atoms): 222 to 778 s each on 8 vCPUs (AMD EPYC, AMD EPYC 9755, Intel Xeon, Intel Xeon 6975P-C)."]}